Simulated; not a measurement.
{"material": "Cc Cu₂GeSe₃(010) on R-3 TiNb₃O₆(10-11)", "family": "junctions of semiconductors and insulators", "design": {"substrate": "TiNb3O6", "film": "Cu2GeSe3", "fit": 1}, "method": "One abrupt interface between two stoichiometric slabs in vacuum, at 0 K, with the film strained to the substrate. Indices are on the axes of each space group's standard setting. Each crystal was relaxed beforehand in r²SCAN+rVV10 in VASP. The learned potential PET-MAD ranked its faces and endings, and with D3 chose the arrangement, and but for magnetic metals and some other magnets set the film's thinning and inner displacements and each slab's far face, which DFT holds as they are. r²SCAN+rVV10 in our DFT code (PAW, 480 eV, dipole correction) relaxed up to 6 Å on each side of the interface, and the same atoms of each slab alone, for up to three pairs of endings. The values are those of the pair with the highest work of separation less the cost of its two cuts, which is the potential's less what the bare slabs gain in DFT. Band edges are those of the unstrained bulk crystals in HSE06, plus any spin–orbit shift from r²SCAN in VASP, lined up by the atoms' potentials in each slab's middle, and followed to the interface along any field there.", "check_against_measurements": {"summary": "The valence offsets were compared with published measurements on 103 pairs, whatever face was measured, and the conduction offsets on 40, many of them derived from measured gaps. They were 0.91 and 0.93 eV off (root mean square). Half of the valence offsets were within 0.38 eV, but 19 missed by over 1 eV, and the worst by 3.9 eV. Sorted afterwards, those with a face that is said to be made neutral by a partly filled plane, or with a warning of a field, did no better than predicting no change, and those with a gap of over 6 eV were about 1.2 eV off. The work and the dipole are unchecked. About a fifth of the library was added after this comparison: most of its magnets, ordered alloys and semimetals, every crystal of over 24 atoms, and those with Pr, Nd or a noble gas.", "properties": {"valence offset": {"bar": "missed, with a mean error in a change of 0.92 eV, against a bar of 0.35 and 1.76 for predicting no change", "least_change_taken_as_resolved": "0.95 eV"}, "conduction offset": {"bar": "missed, with a mean error in a change of 0.70 eV, against a bar of 0.35 and 1.42 for predicting no change", "least_change_taken_as_resolved": "0.95 eV"}}}, "known_limit": "Our DFT code often warns that a k-mesh, which is shifted off Γ, lacks the crystal's symmetry. For 107 bulk crystals with that warning, the HSE06 gaps were within 0.1 eV of VASP's. Its effect on the slabs is untested.", "warnings": ["Nothing tests how far the two crystals would react in time, or whether this interface could be grown. Other faces, endings or oxygen contents can give very different values."], "caution": "Some of these results are doubtful; see the notes after them.", "substrate": {"formula": "TiNb3O6", "space_group": "R-3", "lattice_lengths_A": [7.904, 7.904, 14.392], "face": "(10-11)", "cells_in_the_ending": 1, "outer_planes_before_relaxing": "O, O at 0.5 Å, TiNbO at 0.9 Å, O₂ at 1.5 Å", "on_the_relaxed_bare_face": "each element's outermost atom lies at a depth of 0.0 Å for O, 0.8 Å for Nb and 1.2 Å for Ti", "hse06_gap_eV": 1.35, "r2scan_rvv10_gap_without_spin_orbit_coupling_eV": 0.72, "spin_orbit_coupling_included": true, "bare_ionisation_energy_eV": 4.94, "bare_electron_affinity_eV": 3.59}, "film": {"formula": "Cu2GeSe3", "space_group": "Cc", "lattice_lengths_A": [6.754, 11.783, 6.797], "face": "(010)", "cells_in_the_ending": 1, "outer_planes_before_relaxing": "CuGeSe₂, Cu₂Se₂ at 1.9 Å", "on_the_relaxed_bare_face": "each element's outermost atom lies at a depth of 0.0 Å for Se, 0.9 Å for Ge and 0.9 Å for Cu", "note": "The lattice lengths are the unstrained crystal's, and the bare levels the strained film's.", "hse06_gap_eV": 0.48, "r2scan_rvv10_gap_without_spin_orbit_coupling_eV": 0.08, "spin_orbit_coupling_included": true, "bare_ionisation_energy_eV": 5.32, "bare_electron_affinity_eV": 4.84}, "fit": "1 cell of Cu₂GeSe₃(010) on 1 of TiNb₃O₆(10-11), with [100] along [1-10-1], in 42.0 Å² and 128 atoms; the film is strained by +0.6% and −3.8% in the plane and +1.8% along its normal", "values": {"valence_offset_eV": 0.51, "conduction_offset_eV": -0.36, "work_of_separation_J_per_m2": 0.9, "shortest_distance_across_A": 1.86, "interface_dipole_eV": 0.89, "alignment": "straddling (type I), with the lower conduction edge in Cu₂GeSe₃ and the higher valence edge in Cu₂GeSe₃"}, "standard_errors": {"valence_offset_eV": 0.2, "conduction_offset_eV": 0.2, "interface_dipole_eV": 0.2}, "definitions": {"valence_offset_eV": "The film's valence edge less the substrate's.", "conduction_offset_eV": "The film's conduction edge less the substrate's.", "work_of_separation_J_per_m2": "The energy to part the interface into two relaxed slabs, with the film still strained.", "shortest_distance_across_A": "The shortest distance between an atom of the substrate and one of the film.", "interface_dipole_eV": "How far joining raises the film's levels against the substrate's, from where a common vacuum level puts them.", "standard_errors": "Rough allowances for tied endings, a field in a slab, charge in r²SCAN's bands or a semimetal's gap on the k-mesh. They aren't statistical, and leave out the method's own error."}, "search": ["the learned potential PET-MAD, with D3's dispersion, relaxed 32 placings, and has a work of separation of 0.93 J/m² for this one", "TiNb₃O₆ ends, before relaxing and in one cell of its face, in O, O at 0.5 Å, TiNbO at 0.9 Å, O₂ at 1.5 Å", "Cu₂GeSe₃ ends, before relaxing and in one cell of its face, in CuGeSe₂, Cu₂Se₂ at 1.9 Å"], "other_endings": [], "bonding": "shortest distance across 1.86 Å (Ge–O, the film's atom first); contacts within 1.17 times their covalent radii and 0.7 Å of both atoms' shortest: Ge–O 2.4 per nm² at 1.86 Å, Se–Nb 2.4 per nm² at 2.89 Å, Se–Ti 2.4 per nm² at 3.16 Å", "structure": {"cell_A": [[6.621, 0.0, 0.0], [1.904, 6.342, 0.0], [0.0, 0.0, 61.44]], "symbols": "O O Nb Ti O O O Nb Nb O O Nb Nb O O O Ti Nb O O O O Nb Ti O O O Nb Nb O O Nb Nb O O O Ti Nb O O O O Nb Ti O O O Nb Nb O O Nb Nb O O O Ti Nb O O O O Nb Ti O O O Nb Nb O O Nb Nb O O O Ti Nb O O Se Se Cu Ge Cu Se Se Cu Ge Cu Se Se Se Se Cu Ge Cu Se Se Cu Ge Cu Se Se Se Se Cu Ge Cu Se Se Cu Ge Cu Se Se Se Se Cu Ge Cu Se Se Cu Ge Cu Se Se", "substrate_atoms": 80, "positions_from_the_learned_potential_A": [[1.63, 0.92, 6.87], [4.37, 2.26, 7.31], [2.3, 2.57, 7.62], [5.23, 3.79, 8.07], [7.02, 3.34, 7.87], [3.22, 4.38, 8.24], [5.48, 5.67, 8.34], [1.66, 0.12, 8.64], [4.21, 1.13, 9.09], [6.37, 0.59, 9.23], [5.06, 3.03, 9.78], [7.21, 2.46, 9.83], [3.05, 3.52, 10.22], [7.78, 4.29, 10.53], [3.46, 5.62, 10.7], [4.44, 0.36, 11.03], [8.09, 6.03, 11.16], [2.52, 1.01, 11.27], [0.47, 1.51, 11.65], [3.21, 2.82, 12.12], [8.21, 5.67, 13.0], [2.44, 0.65, 13.47], [0.38, 1.14, 13.82], [3.35, 2.49, 13.96], [5.1, 1.82, 14.04], [1.32, 2.89, 14.4], [3.63, 4.23, 14.59], [1.69, 5.0, 14.92], [4.24, 6.04, 15.3], [6.37, 5.48, 15.44], [3.15, 1.6, 15.86], [5.28, 1.04, 15.99], [1.2, 2.08, 16.38], [5.89, 2.85, 16.71], [1.57, 4.19, 16.89], [4.42, 5.26, 17.25], [6.17, 4.59, 17.34], [2.51, 5.94, 17.47], [5.18, 0.09, 17.83], [1.31, 1.41, 18.3], [6.31, 4.26, 19.18], [2.44, 5.58, 19.65], [7.0, 6.07, 20.0], [1.44, 1.07, 20.14], [3.19, 0.41, 20.23], [6.04, 1.48, 20.58], [1.72, 2.82, 20.77], [6.41, 3.59, 21.1], [2.33, 4.62, 21.48], [4.46, 4.07, 21.62], [1.25, 0.18, 22.04], [5.28, 5.96, 22.18], [5.92, 0.66, 22.56], [3.99, 1.43, 22.89], [6.29, 2.77, 23.08], [2.52, 3.84, 23.43], [4.27, 3.18, 23.52], [7.23, 4.52, 23.66], [5.18, 5.01, 24.01], [7.93, 6.33, 24.48], [4.4, 2.84, 25.36], [7.14, 4.16, 25.84], [5.1, 4.65, 26.19], [8.06, 5.97, 26.32], [3.18, 5.3, 26.42], [4.15, 0.04, 26.79], [6.45, 1.37, 26.97], [4.55, 2.16, 27.27], [7.03, 3.21, 27.68], [2.53, 2.6, 27.71], [7.86, 5.08, 28.26], [3.39, 4.55, 28.38], [5.92, 5.54, 28.77], [2.12, 0.0, 29.11], [4.42, 1.3, 29.18], [7.22, 2.38, 29.67], [2.37, 1.86, 29.45], [5.29, 3.05, 29.9], [3.25, 3.45, 30.08], [5.94, 4.87, 30.77], [1.27, 1.91, 54.46], [5.54, 5.02, 54.57], [3.65, 6.08, 53.61], [5.9, 2.88, 53.77], [6.38, 5.7, 52.43], [4.5, 1.78, 52.27], [2.09, 4.97, 52.24], [2.22, 2.56, 52.33], [3.22, 5.66, 50.32], [5.49, 2.66, 50.28], [1.15, 1.79, 50.28], [5.5, 5.04, 50.29], [4.57, 1.86, 48.25], [2.07, 4.96, 48.27], [6.43, 5.82, 48.24], [2.3, 2.5, 48.22], [3.2, 5.76, 46.32], [1.17, 1.78, 46.28], [5.43, 4.96, 46.26], [5.56, 2.6, 46.22], [6.56, 5.67, 44.31], [2.17, 2.65, 44.3], [4.44, 1.79, 44.27], [2.21, 5.03, 44.29], [1.25, 1.86, 42.26], [5.39, 4.96, 42.27], [3.12, 5.82, 42.24], [5.61, 2.5, 42.23], [6.51, 5.76, 40.32], [4.48, 1.78, 40.28], [2.12, 4.96, 40.26], [2.25, 2.6, 40.22], [3.25, 5.67, 38.32], [5.48, 2.65, 38.31], [1.13, 1.79, 38.28], [5.52, 5.03, 38.29], [4.55, 1.82, 36.3], [2.1, 4.96, 36.27], [6.43, 5.79, 36.21], [2.29, 2.49, 36.24], [3.2, 5.71, 34.28], [1.16, 1.77, 34.32], [5.46, 4.92, 34.23], [5.51, 2.56, 34.25], [6.62, 5.65, 32.31], [2.58, 3.0, 32.9], [4.53, 1.74, 32.25], [2.28, 5.2, 32.17]], "relaxed_positions_A": [[1.63, 0.92, 6.87], [4.37, 2.26, 7.31], [2.3, 2.57, 7.62], [5.23, 3.79, 8.07], [7.02, 3.34, 7.87], [3.22, 4.38, 8.24], [5.48, 5.67, 8.34], [1.66, 0.12, 8.64], [4.21, 1.13, 9.09], [6.37, 0.59, 9.23], [5.06, 3.03, 9.78], [7.21, 2.46, 9.83], [3.05, 3.52, 10.22], [7.78, 4.29, 10.53], [3.46, 5.62, 10.7], [4.44, 0.36, 11.03], [8.09, 6.03, 11.16], [2.52, 1.01, 11.27], [0.47, 1.51, 11.65], [3.21, 2.82, 12.12], [8.21, 5.67, 13.0], [2.44, 0.65, 13.47], [0.38, 1.14, 13.82], [3.35, 2.49, 13.96], [5.1, 1.82, 14.04], [1.32, 2.89, 14.4], [3.63, 4.23, 14.59], [1.69, 5.0, 14.92], [4.24, 6.04, 15.3], [6.37, 5.48, 15.44], [3.15, 1.6, 15.86], [5.28, 1.04, 15.99], [1.2, 2.08, 16.38], [5.89, 2.85, 16.71], [1.57, 4.19, 16.89], [4.42, 5.26, 17.25], [6.17, 4.59, 17.34], [2.51, 5.94, 17.47], [5.18, 0.09, 17.83], [1.31, 1.41, 18.3], [6.31, 4.26, 19.18], [2.44, 5.58, 19.65], [7.0, 6.07, 20.0], [1.44, 1.07, 20.14], [3.19, 0.41, 20.23], [6.04, 1.48, 20.58], [1.72, 2.82, 20.77], [6.41, 3.59, 21.1], [2.33, 4.62, 21.48], [4.46, 4.07, 21.62], [1.25, 0.18, 22.04], [5.28, 5.96, 22.18], [5.92, 0.66, 22.56], [3.99, 1.43, 22.89], [6.29, 2.77, 23.08], [2.52, 3.84, 23.43], [4.27, 3.18, 23.52], [7.23, 4.52, 23.66], [5.18, 5.01, 24.01], [7.93, 6.33, 24.48], [4.4, 2.84, 25.36], [7.17, 4.15, 25.84], [5.12, 4.66, 26.19], [8.08, 5.99, 26.31], [3.2, 5.33, 26.39], [4.16, 0.05, 26.77], [6.47, 1.4, 26.95], [4.56, 2.15, 27.26], [7.06, 3.22, 27.68], [2.56, 2.6, 27.75], [7.89, 5.1, 28.24], [3.4, 4.57, 28.36], [5.94, 5.56, 28.76], [2.13, 0.02, 29.1], [4.44, 1.32, 29.14], [7.24, 2.39, 29.69], [2.38, 1.87, 29.53], [5.29, 3.06, 29.88], [3.28, 3.5, 30.05], [5.88, 4.87, 30.72], [1.03, 1.82, 54.42], [5.3, 4.93, 54.54], [3.42, 5.99, 53.58], [5.67, 2.79, 53.74], [6.14, 5.61, 52.4], [4.26, 1.69, 52.24], [1.85, 4.88, 52.21], [1.99, 2.47, 52.3], [2.99, 5.58, 50.28], [5.26, 2.57, 50.25], [0.92, 1.71, 50.25], [5.26, 4.96, 50.25], [4.33, 1.77, 48.22], [1.84, 4.87, 48.23], [6.19, 5.74, 48.21], [2.06, 2.41, 48.19], [2.97, 5.68, 46.29], [0.94, 1.7, 46.25], [5.2, 4.87, 46.23], [5.33, 2.51, 46.19], [6.33, 5.58, 44.28], [1.93, 2.57, 44.27], [4.2, 1.7, 44.24], [1.97, 4.94, 44.25], [1.02, 1.77, 42.22], [5.15, 4.87, 42.24], [2.88, 5.74, 42.21], [5.38, 2.41, 42.2], [6.28, 5.68, 40.29], [4.25, 1.7, 40.25], [1.89, 4.87, 40.23], [2.02, 2.51, 40.19], [3.02, 5.58, 38.29], [5.24, 2.57, 38.28], [0.89, 1.7, 38.24], [5.28, 4.94, 38.26], [4.29, 1.76, 36.24], [1.87, 4.9, 36.23], [6.21, 5.72, 36.2], [2.03, 2.42, 36.21], [3.03, 5.64, 34.28], [0.87, 1.68, 34.29], [5.27, 4.83, 34.19], [5.21, 2.46, 34.16], [6.47, 5.63, 32.32], [2.27, 2.97, 32.94], [4.16, 1.67, 32.14], [2.12, 5.15, 32.15]], "largest_force_eV_per_A": 0.064}, "notes_on_the_results": {"warnings": ["In r²SCAN's narrower gaps the two crystals' bands overlap, so charge that passes between them may make the offsets too small."]}, "run_times": ["structure search with the learned potential PET-MAD and D3 (128 atoms): 262 s on 16 vCPUs (AMD EPYC).", "r²SCAN+rVV10 potentials and edges of a bulk crystal in our DFT code, 2 runs (12 to 20 atoms): 7 to 21 s each on 16 vCPUs (AMD EPYC).", "HSE06 band edges of a bulk crystal in our DFT code (20 atoms): 40 s on 60 vCPUs (AMD EPYC).", "HSE06 band edges of a bulk crystal in our DFT code (12 atoms): 28 s on 16 vCPUs (AMD EPYC).", "r²SCAN+rVV10 relaxation of a slab in our DFT code, 3 runs (48 to 128 atoms): 85 to 1,275 s each on 16 vCPUs (AMD EPYC).", "r²SCAN+rVV10 single point of a slab in our DFT code, 3 runs (48 to 128 atoms): 45 to 334 s each on 16 vCPUs (AMD EPYC)."]}